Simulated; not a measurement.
{"formula": "Zr4VN4", "space_group": "I4/m", "property": "magnetic ground state among collinear orders", "method": {"name": "r²SCAN", "program": "dft", "known_error": "On metals of V to Ni other than oxides and halides in our tests, it told rightly whether a magnet has a net moment or is an antiferromagnet in 82 of 96, made strong magnets' net moments 14% too large on average, and gave moments to 13 of 22 that have no magnetic order. Its competing phases and elements may have used any of our builds. Put on one zero, their energies agreed within 0.13 meV per atom in nine of ten, but about one magnetic run in fifty ended in another state."}, "notes": ["The moments are spins alone, and a site's is that within a sphere whose radius is about 0.4 of its atom's shortest bond.", "Plain r²SCAN's moments in the antiferromagnetic metals that we tested were about right where the measured ones are large, but 1 to 2 μB too high where those are about 2 μB or less. Plain r²SCAN also gives moments, small or large, to many metals that have no magnetic order."], "caution": "Some of these results are doubtful; see the notes after them.", "structure": {"cell": {"a": 7.047, "c": 4.612}, "sites": [["Zr", "8h", 0.1959, 0.394, 0], ["V", "2a", 0, 0, 0], ["N", "8h", 0.0973, 0.705, 0]], "relaxed_in": "r²SCAN", "starting_structure": "a guess, made by putting other elements into a known structure and scaling its cell"}, "values": {"magnetic_order": "antiferromagnetic", "kind_of_order_is_decided_in_this_method": false, "net_moment_μB_per_formula_unit": 0.0, "site_moments_μB": {"Zr": [0.04, -0.04], "V": [1.28, -1.28]}, "list_of_orders": [{"order": "parallel spins", "energy_meV_per_magnetic_atom": 0}, {"order": "the ground state's order (spins opposed in all of the V–V pairs at 4.59 Å, half at 5.51 Å and none at 7.08 Å)", "energy_meV_per_magnetic_atom": 9.0}, {"order": "spins opposed in half of the V–V pairs at 4.59 Å, 1/4 at 5.51 Å and 1/4 at 7.08 Å", "energy_meV_per_magnetic_atom": 32}, {"order": "spins opposed in all of the V–V pairs at 4.59 Å, half at 5.51 Å and half at 7.08 Å", "energy_meV_per_magnetic_atom": 52}]}, "ground_state": {"method": "r²SCAN", "program": "dft", "energy_above_hull_meV_per_atom": 100}, "notes_on_the_results": {"notes": ["By their coarse meshes of k-points, the list's energies can be several meV off.", "The magnetic order is undecided, since the lowest states are too close to rank with confidence. One of them has a net moment of 1.4 μB per formula unit, and the values are for another. Spins are opposed in all of the V–V pairs at 4.61 Å and in half at 5.49 Å. The spins form (001) layers 2.3 Å apart, two up and two down.", "This is the lowest state found from 12 collinear starts. The list's distances and energies, per V, are from rougher runs with fewer k-points, on the structure relaxed from parallel spins. With the two compared states relaxed and with the full k-points, this state lies 3.7 meV per V below parallel spins. The list leaves out further states, from +71 up.", "The ground state's bands, in r²SCAN, touch or overlap only slightly, and that functional can close a real gap."]}}